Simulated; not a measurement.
{"material": "Fm-3m NbN(100) on R-3m RbTbS₂(10-14)", "family": "metals on semiconductors and insulators", "design": {"substrate": "RbTbS2", "film": "NbN", "fit": 1}, "method": "One abrupt interface between two stoichiometric slabs in vacuum, at 0 K, with the film strained to the substrate. Indices are on the axes of each space group's standard setting. Each crystal was relaxed beforehand in r²SCAN+rVV10 in VASP. The learned potential PET-MAD ranked its faces and endings, and with D3 chose the arrangement, and but for magnetic metals and some other magnets set the film's thinning and inner displacements and each slab's far face, which DFT holds as they are. r²SCAN+rVV10 in our DFT code (PAW, 480 eV, dipole correction) relaxed up to 6 Å on each side of the interface, and the same atoms of each slab alone, for up to three pairs of endings. The values are those of the pair with the highest work of separation less the cost of its two cuts, which is the potential's less what the bare slabs gain in DFT. Band edges are those of the unstrained bulk crystals in HSE06, plus any spin–orbit shift from r²SCAN in VASP, lined up by the atoms' potentials in each slab's middle, and followed to the interface along any field there.", "check_against_measurements": {"summary": "The barriers were compared with published measurements on 249 pairs, whatever face was measured and with a pair's two barriers related by its measured gap, and were 0.45 eV off for electrons and 0.53 for holes (root mean square), with the largest misses on wide gaps. Their differences between two substrates under one metal beat predicting none, though for electrons only narrowly without the gaps of over 5 eV, but those between two metals on one substrate didn't: they were 0.44 eV off against 0.38, though 70% of those measured at 0.2 eV or more had the right sign. The works were compared with those of 62 pairs, mostly from liquid drops on ceramics or glass and then raised by 28% (the median by which the solid metals' calculated surface energies exceed their liquids' measured surface tensions), and were 0.76 J/m² too high on average, most of all on nitrides, SiC and diamond, and their differences were worse than predicting none (1.04 against 0.54 J/m²). The dipole is unchecked. Where two metals' barriers were calculated to differ by 0.65 eV or more, the measured difference was typically a third of that, so a ranking of metals is the calculation's, and may not hold in real contacts. The 25 electron barriers that were calculated at 0.6 eV or less, with 1.5 eV or more for holes, were 0.5 eV too low on average. About a fifth of the library was added after this comparison: most of its magnets, ordered alloys and semimetals, every crystal of over 24 atoms, and those with Pr, Nd or a noble gas. Eleven electron barriers with those metals, seven of them Cr's, were then 0.77 eV off, or 0.43 without Cr on BN, which was 2.2 eV too low. Three more were stopped unfinished.", "properties": {"electron barrier": {"bar": "missed, with an error in a change of substrate of 0.63 eV, against a bar of 0.40 and 1.31 for predicting no change", "least_change_taken_as_resolved": "0.65 eV"}, "hole barrier": {"bar": "missed, with an error in a change of substrate of 0.80 eV, against a bar of 0.40 and 1.71 for predicting no change", "least_change_taken_as_resolved": "0.8 eV"}}, "failed": {"a barrier's change between two metals on one substrate": "an error of 0.44 eV, against a bar of 0.40 and 0.38 for predicting no change", "work of separation": "an error in a change of 1.04 J/m², against a bar of 0.45 and 0.54 for predicting no change"}}, "known_limit": "Against measurements of liquid metals on crystals with a gap, this method's works of separation did worse than predicting no change. They are those of ideal, clean faces, and can be many times the measured ones, above all on diamond, SiC and nitrides. Where our DFT code holds a lanthanide's 4f shell in the core, it uses pslibrary's PAW files with an added f projector. That projector was set by agreement with VASP, so a repeat in VASP isn't wholly independent.", "warnings": ["The 4f electrons of Tb are held in the core, as for a trivalent atom, by pslibrary's PAW files with an added f projector that was set by agreement with VASP.", "Nothing tests how far the two crystals would react in time, or whether this interface could be grown. Other faces, endings or oxygen contents can give very different values."], "substrate": {"formula": "RbTbS2", "space_group": "R-3m", "lattice_lengths_A": [4.062, 4.062, 22.829], "face": "(10-14)", "cells_in_the_ending": 1, "outer_planes_before_relaxing": "RbTbS, S at 0.4 Å, RbTbS at 3.1 Å", "on_the_relaxed_bare_face": "each element's outermost atom lies at a depth of 0.0 Å for Rb, 0.1 Å for S and 0.5 Å for Tb", "hse06_gap_eV": 3.13, "r2scan_rvv10_gap_without_spin_orbit_coupling_eV": 2.59, "spin_orbit_coupling_included": true, "bare_ionisation_energy_eV": 5.18, "bare_electron_affinity_eV": 2.05}, "film": {"formula": "NbN", "space_group": "Fm-3m", "lattice_lengths_A": [4.404, 4.404, 4.404], "face": "(100)", "cells_in_the_ending": 1, "outer_planes_before_relaxing": "NbN, NbN at 2.2 Å", "on_the_relaxed_bare_face": "each element's outermost atom lies at a depth of 0.0 Å for N and 0.4 Å for Nb", "note": "The lattice lengths are the unstrained crystal's, and the bare levels the strained film's.", "bare_work_function_eV": 3.13}, "fit": "12 cells of NbN(100) on 3 of RbTbS₂(10-14), with [011] along [20-2-1], in 108.9 Å² and 228 atoms; the film is strained by −2.2% and −4.3% in the plane and +1.4% along its normal", "values": {"electron_barrier_eV": 0.52, "hole_barrier_eV": 2.61, "work_of_separation_J_per_m2": 0.92, "shortest_distance_across_A": 2.38, "interface_dipole_eV": 0.56}, "standard_errors": {}, "definitions": {"electron_barrier_eV": "The substrate's conduction edge less the Fermi level.", "hole_barrier_eV": "The Fermi level less the substrate's valence edge.", "work_of_separation_J_per_m2": "The energy to part the interface into two relaxed slabs, with the film still strained.", "shortest_distance_across_A": "The shortest distance between an atom of the substrate and one of the film.", "interface_dipole_eV": "How far joining raises the film's levels against the substrate's, from where a common vacuum level puts them."}, "search": ["the learned potential PET-MAD, with D3's dispersion, relaxed 32 placings, and has a work of separation of 0.89 J/m² for this one", "RbTbS₂ ends, before relaxing and in one cell of its face, in RbTbS, S at 0.4 Å, RbTbS at 3.1 Å", "NbN ends, before relaxing and in one cell of its face, in NbN, NbN at 2.2 Å", "the potential has no spin, and was given Y in place of Tb"], "other_endings": [], "bonding": "shortest distance across 2.38 Å (N–Tb, the film's atom first); contacts within 1.17 times their covalent radii and 0.7 Å of both atoms' shortest: N–Tb 3.7 per nm² at 2.38–2.91 Å, Nb–S 4.6 per nm² at 2.63–3.09 Å, N–Rb 3.7 per nm² at 3.04–3.30 Å, Nb–Rb 3.7 per nm² at 3.29–3.66 Å, Nb–Tb 0.9 per nm² at 3.34 Å", "structure": {"cell_A": [[0.0, 8.939, 0.0], [-12.186, 0.0, 0.0], [0.0, 0.0, 46.08]], "symbols": "S Rb Tb S S Rb Tb S S Rb Tb S S Rb Tb S S Rb Tb S S Rb Tb S S Rb Tb S S Rb Tb S S Rb Tb S S Rb Tb S S Rb Tb S S Rb Tb S S Rb Tb S S Rb Tb S S Rb Tb S S Rb Tb S S Rb Tb S S Rb Tb S S Rb Tb S S Rb Tb S S Rb Tb S Nb N Nb N Nb N Nb N Nb N Nb N Nb N Nb N Nb N Nb N Nb N Nb N Nb N Nb N Nb N Nb N Nb N Nb N Nb N Nb N Nb N Nb N Nb N Nb N Nb N Nb N Nb N Nb N Nb N Nb N Nb N Nb N Nb N Nb N Nb N Nb N Nb N Nb N Nb N Nb N Nb N Nb N Nb N Nb N Nb N Nb N Nb N Nb N Nb N Nb N Nb N Nb N Nb N Nb N Nb N Nb N Nb N Nb N Nb N Nb N Nb N Nb N Nb N Nb N Nb N Nb N Nb N Nb N Nb N Nb N Nb N Nb N", "substrate_atoms": 84, "positions_from_the_learned_potential_A": [[-6.09, 0.49, 6.86], [-8.12, 6.75, 6.82], [-8.12, 2.21, 7.29], [-6.09, 4.12, 7.28], [-8.12, 2.31, 9.93], [-6.09, 8.61, 10.04], [-6.09, 4.22, 10.04], [-4.06, 6.06, 10.26], [-6.09, 4.15, 12.82], [-8.12, 1.56, 13.04], [-8.12, 6.03, 13.04], [-6.09, 7.9, 13.27], [-8.12, 6.0, 15.82], [-6.09, 3.4, 16.04], [-6.09, 7.87, 16.04], [-4.06, 0.81, 16.26], [-6.09, 7.84, 18.81], [-8.12, 5.25, 19.03], [-8.12, 0.78, 19.03], [-6.09, 2.65, 19.26], [-8.12, 0.74, 21.8], [-6.09, 7.06, 21.94], [-6.09, 2.6, 21.99], [-4.07, 4.45, 22.17], [-6.08, 2.56, 24.85], [-8.07, 8.92, 24.89], [-8.05, 4.46, 24.94], [-6.08, 6.31, 25.05], [-2.03, 0.49, 6.86], [-4.06, 6.75, 6.82], [-4.06, 2.21, 7.29], [-2.03, 4.12, 7.28], [-4.06, 2.31, 9.93], [-2.03, 8.61, 10.04], [-2.03, 4.22, 10.04], [-0.0, 6.06, 10.26], [-2.03, 4.15, 12.82], [-4.06, 1.56, 13.04], [-4.06, 6.03, 13.04], [-2.03, 7.9, 13.27], [-4.06, 6.0, 15.82], [-2.03, 3.4, 16.04], [-2.03, 7.87, 16.04], [-0.0, 0.81, 16.26], [-2.03, 7.84, 18.81], [-4.06, 5.25, 19.03], [-4.06, 0.78, 19.03], [-2.03, 2.65, 19.26], [-4.07, 0.74, 21.79], [-2.04, 7.07, 21.99], [-2.05, 2.6, 22.02], [-0.0, 4.47, 22.28], [-2.09, 2.6, 24.85], [-4.11, 8.92, 24.87], [-4.12, 4.47, 24.9], [-2.13, 6.26, 25.14], [-10.15, 0.49, 6.86], [-12.18, 6.75, 6.82], [-0.0, 2.21, 7.29], [-10.15, 4.12, 7.28], [-12.19, 2.31, 9.93], [-10.15, 8.61, 10.04], [-10.16, 4.22, 10.04], [-8.12, 6.06, 10.26], [-10.15, 4.15, 12.82], [-12.19, 1.56, 13.04], [-12.19, 6.03, 13.04], [-10.15, 7.9, 13.27], [-12.19, 6.0, 15.82], [-10.15, 3.4, 16.04], [-10.15, 7.87, 16.04], [-8.12, 0.81, 16.26], [-10.15, 7.84, 18.81], [-12.19, 5.25, 19.03], [-12.19, 0.78, 19.03], [-10.15, 2.65, 19.26], [-12.19, 0.75, 21.83], [-10.13, 7.07, 22.01], [-10.13, 2.6, 22.03], [-8.11, 4.45, 22.21], [-10.11, 2.61, 24.85], [-12.18, 0.01, 24.97], [-0.02, 4.45, 24.95], [-10.05, 6.24, 25.19], [-7.52, 1.44, 38.95], [-9.04, 8.89, 39.26], [-9.05, 8.89, 37.01], [-7.52, 1.44, 36.78], [-7.52, 1.44, 34.6], [-9.05, 8.89, 34.6], [-8.93, 8.91, 32.5], [-7.45, 1.53, 32.2], [-7.5, 1.47, 29.9], [-9.0, 8.9, 30.26], [-9.04, 8.91, 28.1], [-7.55, 1.42, 27.64], [-4.47, 1.44, 38.95], [-5.99, 8.89, 39.26], [-6.0, 8.89, 37.01], [-4.48, 1.44, 36.78], [-4.48, 1.44, 34.6], [-6.0, 8.89, 34.6], [-6.04, 8.89, 32.48], [-4.49, 1.43, 32.19], [-4.49, 1.45, 29.87], [-6.01, 8.88, 30.17], [-6.0, 8.9, 28.0], [-4.44, 1.42, 27.6], [-1.42, 1.44, 38.95], [-2.95, 8.89, 39.26], [-2.95, 8.89, 37.01], [-1.43, 1.44, 36.78], [-1.43, 1.44, 34.6], [-2.95, 8.89, 34.6], [-2.92, 8.9, 32.49], [-1.49, 1.53, 32.26], [-1.44, 1.47, 30.0], [-2.96, 8.89, 30.22], [-2.94, 8.9, 28.06], [-1.39, 1.41, 27.75], [-10.56, 1.44, 38.95], [-12.09, 8.89, 39.26], [-12.09, 8.89, 37.01], [-10.57, 1.44, 36.78], [-10.57, 1.44, 34.6], [-12.09, 8.89, 34.6], [-12.18, 8.9, 32.51], [-10.56, 1.41, 32.28], [-10.56, 1.43, 30.04], [-12.11, 8.87, 30.32], [-12.09, 8.91, 28.19], [-10.59, 1.41, 27.78], [-7.52, 4.42, 38.95], [-9.04, 2.93, 39.26], [-9.05, 2.93, 37.01], [-7.52, 4.42, 36.78], [-7.52, 4.42, 34.6], [-9.05, 2.93, 34.6], [-9.03, 2.94, 32.49], [-7.51, 4.42, 32.2], [-7.5, 4.43, 29.69], [-9.02, 2.94, 30.15], [-9.11, 2.89, 27.91], [-7.61, 4.42, 27.4], [-4.47, 4.42, 38.95], [-5.99, 2.93, 39.26], [-6.0, 2.93, 37.01], [-4.48, 4.42, 36.78], [-4.48, 4.42, 34.6], [-6.0, 2.93, 34.6], [-5.92, 3.01, 32.48], [-4.5, 4.41, 31.77], [-4.49, 4.43, 29.63], [-6.0, 2.95, 29.96], [-5.99, 2.89, 27.67], [-4.4, 4.42, 27.3], [-1.42, 4.42, 38.95], [-2.95, 2.93, 39.26], [-2.95, 2.93, 37.01], [-1.43, 4.42, 36.78], [-1.43, 4.42, 34.6], [-2.95, 2.93, 34.6], [-3.06, 3.01, 32.47], [-1.44, 4.43, 32.22], [-1.46, 4.44, 29.9], [-2.98, 2.94, 30.05], [-2.88, 2.91, 27.81], [-1.33, 4.41, 27.63], [-10.56, 4.42, 38.95], [-12.09, 2.93, 39.26], [-12.09, 2.93, 37.01], [-10.57, 4.42, 36.78], [-10.57, 4.42, 34.6], [-12.09, 2.93, 34.6], [-12.08, 2.95, 32.5], [-10.55, 4.42, 32.22], [-10.53, 4.43, 29.95], [-12.08, 2.95, 30.22], [-12.08, 2.89, 28.06], [-10.62, 4.4, 27.71], [-7.52, 7.39, 38.95], [-9.04, 5.91, 39.26], [-9.05, 5.91, 37.01], [-7.52, 7.4, 36.78], [-7.52, 7.4, 34.6], [-9.05, 5.91, 34.6], [-9.04, 5.9, 32.48], [-7.47, 7.33, 32.23], [-7.52, 7.36, 29.9], [-9.01, 5.89, 30.18], [-9.16, 5.94, 27.85], [-7.56, 7.43, 27.68], [-4.47, 7.39, 38.95], [-5.99, 5.91, 39.26], [-6.0, 5.91, 37.01], [-4.48, 7.4, 36.78], [-4.48, 7.4, 34.6], [-6.0, 5.91, 34.6], [-5.92, 5.83, 32.46], [-4.48, 7.43, 32.22], [-4.47, 7.38, 29.88], [-6.0, 5.91, 30.02], [-6.0, 5.96, 27.66], [-4.43, 7.43, 27.65], [-1.42, 7.39, 38.95], [-2.95, 5.91, 39.26], [-2.95, 5.91, 37.01], [-1.43, 7.4, 36.78], [-1.43, 7.4, 34.6], [-2.95, 5.91, 34.6], [-3.07, 5.83, 32.47], [-1.49, 7.32, 32.28], [-1.46, 7.36, 30.03], [-2.98, 5.9, 30.09], [-2.85, 5.93, 27.77], [-1.38, 7.45, 27.83], [-10.56, 7.39, 38.95], [-12.09, 5.91, 39.26], [-12.09, 5.91, 37.01], [-10.57, 7.4, 36.78], [-10.57, 7.4, 34.6], [-12.09, 5.91, 34.6], [-12.07, 5.91, 32.5], [-10.55, 7.45, 32.31], [-10.53, 7.4, 30.06], [-12.08, 5.91, 30.24], [-12.07, 5.93, 28.07], [-10.6, 7.46, 27.88]], "relaxed_positions_A": [[-6.09, 0.49, 6.86], [-8.12, 6.75, 6.82], [-8.12, 2.21, 7.29], [-6.09, 4.12, 7.28], [-8.12, 2.31, 9.93], [-6.09, 8.61, 10.04], [-6.09, 4.22, 10.04], [-4.06, 6.06, 10.26], [-6.09, 4.15, 12.82], [-8.12, 1.56, 13.04], [-8.12, 6.03, 13.04], [-6.09, 7.9, 13.27], [-8.12, 6.0, 15.82], [-6.09, 3.4, 16.04], [-6.09, 7.87, 16.04], [-4.06, 0.81, 16.26], [-6.09, 7.84, 18.81], [-8.12, 5.25, 19.03], [-8.12, 0.78, 19.03], [-6.09, 2.65, 19.26], [-8.12, 0.74, 21.79], [-6.09, 7.08, 21.95], [-6.09, 2.61, 22.0], [-4.07, 4.47, 22.16], [-6.08, 2.58, 24.82], [-8.09, 8.96, 24.93], [-8.05, 4.51, 24.93], [-6.07, 6.37, 25.05], [-2.03, 0.49, 6.86], [-4.06, 6.75, 6.82], [-4.06, 2.21, 7.29], [-2.03, 4.12, 7.28], [-4.06, 2.31, 9.93], [-2.03, 8.61, 10.04], [-2.03, 4.22, 10.04], [-0.0, 6.06, 10.26], [-2.03, 4.15, 12.82], [-4.06, 1.56, 13.04], [-4.06, 6.03, 13.04], [-2.03, 7.9, 13.27], [-4.06, 6.0, 15.82], [-2.03, 3.4, 16.04], [-2.03, 7.87, 16.04], [0.0, 0.81, 16.26], [-2.03, 7.84, 18.81], [-4.06, 5.25, 19.03], [-4.06, 0.78, 19.03], [-2.03, 2.65, 19.26], [-4.06, 0.74, 21.79], [-2.03, 7.08, 22.03], [-2.03, 2.63, 22.05], [-0.0, 4.49, 22.35], [-2.09, 2.61, 24.85], [-4.08, 8.97, 24.94], [-4.11, 4.51, 24.92], [-2.15, 6.34, 25.22], [-10.15, 0.49, 6.86], [-12.18, 6.75, 6.82], [-0.0, 2.21, 7.29], [-10.15, 4.12, 7.28], [-12.19, 2.31, 9.93], [-10.15, 8.61, 10.04], [-10.16, 4.22, 10.04], [-8.12, 6.06, 10.26], [-10.15, 4.15, 12.82], [-12.19, 1.56, 13.04], [-12.19, 6.03, 13.04], [-10.15, 7.9, 13.27], [-12.19, 6.0, 15.82], [-10.15, 3.4, 16.04], [-10.15, 7.87, 16.04], [-8.12, 0.81, 16.26], [-10.15, 7.84, 18.81], [-12.19, 5.25, 19.03], [-12.19, 0.78, 19.03], [-10.15, 2.65, 19.26], [-12.18, 0.75, 21.83], [-10.15, 7.08, 22.05], [-10.15, 2.63, 22.05], [-8.11, 4.48, 22.17], [-10.09, 2.62, 24.85], [-12.18, 0.04, 25.02], [-0.02, 4.48, 25.14], [-10.03, 6.31, 25.25], [-7.54, 1.41, 39.06], [-9.06, 8.86, 39.37], [-9.07, 8.87, 37.12], [-7.55, 1.42, 36.89], [-7.55, 1.42, 34.71], [-9.07, 8.87, 34.71], [-8.92, 8.96, 32.6], [-7.44, 1.51, 32.13], [-7.44, 1.43, 29.92], [-9.05, 8.97, 30.34], [-9.06, 8.87, 28.19], [-7.6, 1.39, 27.6], [-4.5, 1.41, 39.06], [-6.02, 8.86, 39.37], [-6.02, 8.87, 37.12], [-4.5, 1.42, 36.89], [-4.5, 1.42, 34.71], [-6.02, 8.87, 34.71], [-6.05, 8.89, 32.58], [-4.53, 1.43, 32.3], [-4.58, 1.4, 29.92], [-6.01, 8.77, 30.24], [-6.02, 8.93, 28.05], [-4.43, 1.42, 27.67], [-1.45, 1.41, 39.06], [-2.97, 8.86, 39.37], [-2.98, 8.87, 37.12], [-1.45, 1.42, 36.89], [-1.45, 1.42, 34.71], [-2.98, 8.87, 34.71], [-2.9, 8.91, 32.58], [-1.48, 1.54, 32.39], [-1.36, 1.45, 30.15], [-2.98, 8.99, 30.34], [-2.95, 8.86, 28.19], [-1.42, 1.38, 27.82], [-10.59, 1.41, 39.06], [-12.11, 8.86, 39.37], [-12.12, 8.87, 37.12], [-10.59, 1.42, 36.89], [-10.59, 1.42, 34.71], [-12.12, 8.87, 34.71], [-12.22, 8.83, 32.58], [-10.56, 1.44, 32.46], [-10.67, 1.42, 30.17], [-12.12, 8.75, 30.42], [-12.1, 8.94, 28.31], [-10.6, 1.4, 27.88], [-7.54, 4.39, 39.06], [-9.06, 2.9, 39.37], [-9.07, 2.91, 37.12], [-7.55, 4.4, 36.89], [-7.55, 4.4, 34.71], [-9.07, 2.91, 34.71], [-8.93, 2.96, 32.56], [-7.47, 4.38, 31.84], [-7.51, 4.41, 29.68], [-9.04, 2.89, 30.0], [-9.11, 2.93, 27.85], [-7.63, 4.42, 27.29], [-4.5, 4.39, 39.06], [-6.02, 2.9, 39.37], [-6.02, 2.91, 37.12], [-4.5, 4.4, 36.89], [-4.5, 4.4, 34.71], [-6.02, 2.91, 34.71], [-5.99, 3.01, 32.58], [-4.57, 4.37, 31.78], [-4.5, 4.42, 29.64], [-5.99, 2.97, 29.88], [-6.04, 2.89, 27.64], [-4.41, 4.39, 27.28], [-1.45, 4.39, 39.06], [-2.97, 2.9, 39.37], [-2.98, 2.91, 37.12], [-1.45, 4.4, 36.89], [-1.45, 4.4, 34.71], [-2.98, 2.91, 34.71], [-3.12, 3.0, 32.57], [-1.51, 4.4, 32.27], [-1.48, 4.4, 29.97], [-3.0, 2.88, 29.98], [-2.87, 2.94, 27.82], [-1.3, 4.41, 27.51], [-10.59, 4.39, 39.06], [-12.11, 2.9, 39.37], [-12.12, 2.91, 37.12], [-10.59, 4.4, 36.89], [-10.59, 4.4, 34.71], [-12.12, 2.91, 34.71], [-12.09, 3.0, 32.6], [-10.51, 4.4, 32.29], [-10.54, 4.44, 29.97], [-12.08, 3.01, 30.3], [-12.12, 2.9, 28.15], [-10.67, 4.38, 27.61], [-7.54, 7.37, 39.06], [-9.06, 5.88, 39.37], [-9.07, 5.89, 37.12], [-7.55, 7.38, 36.89], [-7.55, 7.38, 34.71], [-9.07, 5.89, 34.71], [-8.92, 5.79, 32.57], [-7.48, 7.33, 32.34], [-7.6, 7.4, 29.99], [-8.99, 5.84, 30.2], [-9.15, 5.91, 27.89], [-7.55, 7.4, 27.79], [-4.5, 7.37, 39.06], [-6.02, 5.88, 39.37], [-6.02, 5.89, 37.12], [-4.5, 7.38, 36.89], [-4.5, 7.38, 34.71], [-6.02, 5.89, 34.71], [-5.99, 5.77, 32.56], [-4.52, 7.39, 32.39], [-4.41, 7.39, 29.97], [-6.01, 5.93, 29.87], [-6.01, 5.87, 27.63], [-4.49, 7.41, 27.75], [-1.45, 7.37, 39.06], [-2.97, 5.88, 39.37], [-2.98, 5.89, 37.12], [-1.45, 7.38, 36.89], [-1.45, 7.38, 34.71], [-2.98, 5.89, 34.71], [-3.15, 5.76, 32.57], [-1.56, 7.25, 32.43], [-1.58, 7.38, 30.19], [-3.01, 5.83, 30.17], [-2.88, 5.9, 27.83], [-1.37, 7.42, 28.01], [-10.59, 7.37, 39.06], [-12.11, 5.88, 39.37], [-12.12, 5.89, 37.12], [-10.59, 7.38, 36.89], [-10.59, 7.38, 34.71], [-12.12, 5.89, 34.71], [-12.1, 5.87, 32.57], [-10.49, 7.39, 32.5], [-10.47, 7.37, 30.21], [-12.12, 5.93, 30.28], [-12.07, 5.88, 28.16], [-10.63, 7.44, 28.01]], "largest_force_eV_per_A": 0.078}, "run_times": ["structure search with the learned potential PET-MAD and D3 (228 atoms): 347 s on 16 vCPUs (AMD EPYC).", "r²SCAN+rVV10 potentials and edges of a bulk crystal in our DFT code (4 atoms): 5 s on 16 vCPUs (AMD EPYC).", "HSE06 band edges of a bulk crystal in our DFT code (4 atoms): 20 s on 16 vCPUs (AMD EPYC).", "r²SCAN+rVV10 relaxation of a slab in our DFT code, 3 runs (84 to 228 atoms): 92 to 2,330 s each on 16 vCPUs (AMD EPYC, Intel Xeon).", "r²SCAN+rVV10 single point of a slab in our DFT code (228 atoms): 627 s on 60 vCPUs (Intel Xeon).", "r²SCAN+rVV10 single point of a slab in our DFT code, 2 runs (84 to 144 atoms): 192 to 250 s each on 16 vCPUs (Intel Xeon)."]}